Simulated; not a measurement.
{"formula": "Zr2Ta4Al3C3", "space_group": "C2/c", "property": "orbital make-up of the electronic states", "method": {"name": "r²SCAN, with Löwdin's projections of the states", "program": "our DFT code", "known_error": "In our tests on 61 crystals, our DFT code and VASP agreed within 0.05 eV on a centre and 1 point on a share nine times in ten, but another choice of orbitals often changes a share by 10 to 60% of itself, and typically moves a centre by 0.1 eV, or by 0.3 for an early metal's d and 0.7 for a metal's p."}, "notes": ["Our DFT code projects the states on free atoms' orbitals, made orthogonal by Löwdin's method, and our own script averages over energy, so counts and shares are approximate.", "A shell's centre is the mean energy of the middle 80% of its filled states, over all its element's atoms, and its marks are the means around their 10% and 90% points. Its count includes its share of the bonds, so a formally empty shell has one too.", "Energies are from the Fermi level, and states are counted down to −17 eV. A shell may have gaps between its marks, so its centre is a mean and needn't be a level. Weight in a distant band can pull a mark far out, and the centre too.", "Densities of states are of both spins, and are converged to about 5%, except beside narrow peaks and in dips. Those at the Fermi level are averaged over about 0.1 eV, so beside a steep edge they take in its tail.", "The rest of the states lies in shells that aren't named, such as most elements' outer s, or in no orbital, as between the atoms. Most metals' empty p shells aren't projected on, so their neighbours' counts and shares take in part of that weight.", "These states are calculated without spin–orbit coupling, which would split Ta 5d."], "caution": "The crystal's structure or ground state is in some doubt; see the notes after the results.", "structure": {"cell": {"a": 9.478, "b": 5.463, "c": 14.357, "beta": 103.01}, "sites": [["Zr", "8f", 0.0443, 0.0811, 0.8934], ["Ta", "8f", 0.1112, 0.409, 0.0825], ["Ta", "8f", 0.2255, 0.4201, 0.4175], ["Al", "4e", 0, 0.4521, 0.25], ["Al", "8f", 0.2315, 0.1458, 0.2513], ["C", "4c", 0.25, 0.25, 0], ["C", "8f", 0.0838, 0.2512, 0.5001]], "relaxed_in": "r²SCAN", "starting_structure": "a guess, made by putting other elements into a known structure and scaling its cell"}, "values": {"filled_shells": {"Zr 4d": {"electrons_per_atom": 2.9, "centre_eV": -2.71, "lower_mark_eV": -7.3, "upper_mark_eV": -0.5}, "Ta 5d": {"electrons_per_atom": 3.9, "centre_eV": -3.36, "lower_mark_eV": null, "upper_mark_eV": -0.7}, "Al 3p": {"electrons_per_atom": 2.4, "centre_eV": -3.33, "lower_mark_eV": -7.1, "upper_mark_eV": -1.3}, "C 2p": {"electrons_per_atom": 3.2, "centre_eV": -4.57, "lower_mark_eV": -6.2, "upper_mark_eV": -2.9}}, "states_at_the_fermi_level_per_eV_per_atom": 0.35, "mean_states_per_eV_per_atom_in_ranges_from_the_fermi_level": {"−1.5 to 0 eV": 0.36, "−0.3 to 0 eV": 0.32, "0 to 0.3 eV": 0.31, "0 to 1.5 eV": 0.42}, "shares_at_the_fermi_level_percent": {"Ta 5d": 51, "Zr 4d": 25, "Al 3p": 9, "C 2p": 6, "the rest": 9}, "states_at_the_fermi_level_per_eV_per_atom_of_its_element": {"Zr 4d": 0.52, "Ta 5d": 0.53, "Al 3p": 0.12, "C 2p": 0.082}}, "ground_state": {"method": "r²SCAN", "program": "our DFT code", "energy_above_hull_meV_per_atom": 0, "magnetic_order": "none"}, "notes_on_the_results": {"notes": ["Part of Ta 5d lies far down, among the s bands, which pull its lower mark down to −8.0 eV, so that isn't given as a value.", "Within 1.5 eV of the Fermi level the density of states, per eV and atom and averaged over about 0.1 eV, is highest (0.52) at +0.55 eV. Within 1.5 eV of the Fermi level it is lowest (0.29) at +0.15 eV.", "The remaining notes are on the crystal's structure and ground state.", "The crystal's relaxation moved far from the starting structure."]}, "run_times": {"this_property": ["Our DFT code, r²SCAN single point with density of states (24 atoms, 8×8×8 k-mesh, 14×14×14 k-mesh for the density of states): 13 min on 16 vCPUs (Intel Xeon)."]}}